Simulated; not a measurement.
{"formula": "Sc7Rh3", "space_group": "P6_3mc", "property": "orbital make-up of the electronic states", "method": {"name": "r²SCAN, with Löwdin's projections of the states", "program": "our DFT code", "known_error": "In our tests on 61 crystals, our DFT code and VASP agreed within 0.05 eV on a centre and 1 point on a share nine times in ten, but another choice of orbitals often changes a share by 10 to 60% of itself, and typically moves a centre by 0.1 eV, or by 0.3 for an early metal's d and 0.7 for a metal's p."}, "notes": ["Our DFT code projects the states on free atoms' orbitals, made orthogonal by Löwdin's method, and our own script averages over energy, so counts and shares are approximate.", "A shell's centre is the mean energy of the middle 80% of its filled states, over all its element's atoms, and its marks are the means around their 10% and 90% points. Its count includes its share of the bonds, so a formally empty shell has one too.", "Energies are from the Fermi level, and states are counted down to −12 eV, or −17 for Sc 3d. A shell may have gaps between its marks, so its centre is a mean and needn't be a level. Weight in a distant band can pull a mark far out, and the centre too.", "Densities of states are of both spins, and are converged to about 5%, except beside narrow peaks and in dips. Those at the Fermi level are averaged over about 0.1 eV, so beside a steep edge they take in its tail.", "The rest of the states lies in shells that aren't named, such as most elements' outer s, or in no orbital, as between the atoms. Most metals' empty p shells aren't projected on, so their neighbours' counts and shares take in part of that weight.", "The d shell of Sc is wide enough to take in part of the neighbours' states, so its weight in the filled states and at the Fermi level can be too high."], "caution": "The crystal's structure or ground state is in some doubt; see the notes after the results.", "structure": {"cell": {"a": 9.134, "c": 5.741}, "sites": [["Sc", "2b", "1/3", "2/3", 0], ["Sc", "6c", 0.1252, 0.8748, 0.201], ["Sc", "6c", 0.4595, 0.5405, 0.4975], ["Rh", "6c", 0.1899, 0.8101, 0.7663]], "relaxed_in": "r²SCAN", "starting_structure": "a guess, made by putting other elements into another crystal's structure, and relaxing or resizing it with learned potentials"}, "values": {"filled_shells": {"Sc 3d": {"electrons_per_atom": 1.8, "centre_eV": -1.82, "lower_mark_eV": -3.6, "upper_mark_eV": -0.2}, "Rh 4d": {"electrons_per_atom": 8.5, "centre_eV": -3.01, "lower_mark_eV": -3.7, "upper_mark_eV": -2.2}}, "states_at_the_fermi_level_per_eV_per_atom": 0.63, "mean_states_per_eV_per_atom_in_ranges_from_the_fermi_level": {"−1.5 to 0 eV": 0.6, "−0.3 to 0 eV": 0.78, "0 to 0.3 eV": 1.31, "0 to 1.5 eV": 1.22}, "shares_at_the_fermi_level_percent": {"Sc 3d": 78, "Rh 4d": 6, "the rest": 16}, "states_at_the_fermi_level_per_eV_per_atom_of_its_element": {"Sc 3d": 0.7, "Rh 4d": 0.13}}, "ground_state": {"method": "r²SCAN", "program": "our DFT code", "energy_above_hull_meV_per_atom": 34, "magnetic_order": "ferromagnetic"}, "notes_on_the_results": {"notes": ["Within 1.5 eV of the Fermi level the density of states, per eV and atom and averaged over about 0.1 eV, is highest (1.90) at +0.35 eV. It stays above half of that from +0.08 to +1.23 eV. Within 1.5 eV of the Fermi level it is lowest (0.41) at −1.20 eV.", "The remaining notes are on the crystal's structure and ground state.", "DFT often gives a metal weak moments that the real one lacks, so this one's may not be real."]}, "run_times": {"this_property": ["Our DFT code, r²SCAN single point with density of states (20 atoms, 150 k-points, 972-point k-mesh for the density of states, spin-polarised): 2.4 min on 16 vCPUs (AMD EPYC)."]}}